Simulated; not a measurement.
{"material": "Fm-3m NaCl(110) on Pnnm InS(100)", "family": "junctions of semiconductors and insulators", "design": {"substrate": "InS", "film": "NaCl", "fit": 1}, "method": "One abrupt interface between two stoichiometric slabs in vacuum, at 0 K, with the film strained to the substrate. Indices are on the axes of each space group's standard setting. Each crystal was relaxed beforehand in r²SCAN+rVV10 in VASP. The learned potential PET-MAD ranked its faces and endings, and with D3 chose the arrangement, and but for magnetic metals and some other magnets set the film's thinning and inner displacements and each slab's far face, which DFT holds as they are. r²SCAN+rVV10 in our DFT code (PAW, 480 eV, dipole correction) relaxed up to 6 Å on each side of the interface, and the same atoms of each slab alone, for up to three pairs of endings. The values are those of the pair with the highest work of separation less the cost of its two cuts, which is the potential's less what the bare slabs gain in DFT. Band edges are those of the unstrained bulk crystals in HSE06, plus any spin–orbit shift from r²SCAN in VASP, lined up by the atoms' potentials in each slab's middle, and followed to the interface along any field there.", "check_against_measurements": {"summary": "The valence offsets were compared with published measurements on 103 pairs, whatever face was measured, and the conduction offsets on 40, many of them derived from measured gaps. They were 0.91 and 0.93 eV off (root mean square). Half of the valence offsets were within 0.38 eV, but 19 missed by over 1 eV, and the worst by 3.9 eV. Sorted afterwards, those with a face that is said to be made neutral by a partly filled plane, or with a warning of a field, did no better than predicting no change, and those with a gap of over 6 eV were about 1.2 eV off. The work and the dipole are unchecked. About a fifth of the library was added after this comparison: most of its magnets, ordered alloys and semimetals, every crystal of over 24 atoms, and those with Pr, Nd or a noble gas.", "properties": {"valence offset": {"bar": "missed, with a mean error in a change of 0.92 eV, against a bar of 0.35 and 1.76 for predicting no change", "least_change_taken_as_resolved": "0.95 eV"}, "conduction offset": {"bar": "missed, with a mean error in a change of 0.70 eV, against a bar of 0.35 and 1.42 for predicting no change", "least_change_taken_as_resolved": "0.95 eV"}}}, "known_limit": "Our DFT code often warns that a k-mesh, which is shifted off Γ, lacks the crystal's symmetry. For 107 bulk crystals with that warning, the HSE06 gaps were within 0.1 eV of VASP's. Its effect on the slabs is untested.", "warnings": ["Nothing tests how far the two crystals would react in time, or whether this interface could be grown. Other faces, endings or oxygen contents can give very different values."], "caution": "Some of these results are doubtful; see the notes after them.", "substrate": {"formula": "InS", "space_group": "Pnnm", "lattice_lengths_A": [4.488, 10.7, 3.954], "face": "(100)", "cells_in_the_ending": 1, "outer_planes_before_relaxing": "S, In at 1.6 Å, S at 2.2 Å, In at 2.7 Å (the cut goes through a plane of S₂, and leaves it partly filled, with S)", "on_the_relaxed_bare_face": "each element's outermost atom lies at a depth of 0.0 Å for S and 1.3 Å for In", "hse06_gap_eV": 1.89, "r2scan_rvv10_gap_without_spin_orbit_coupling_eV": 1.48, "spin_orbit_coupling_included": true, "bare_ionisation_energy_eV": 7.29, "bare_electron_affinity_eV": 5.4}, "film": {"formula": "NaCl", "space_group": "Fm-3m", "lattice_lengths_A": [5.551, 5.551, 5.551], "face": "(110)", "cells_in_the_ending": 1, "outer_planes_before_relaxing": "NaCl, NaCl at 2.0 Å", "on_the_relaxed_bare_face": "each element's outermost atom lies at a depth of 0.0 Å for Cl and 0.2 Å for Na", "note": "The lattice lengths are the unstrained crystal's, and the bare levels the strained film's.", "hse06_gap_eV": 6.69, "r2scan_rvv10_gap_without_spin_orbit_coupling_eV": 6.02, "spin_orbit_coupling_included": false, "bare_ionisation_energy_eV": 7.78, "bare_electron_affinity_eV": 1.1}, "fit": "2 cells of NaCl(110) on 1 of InS(100), with [1-10] along [001], in 42.3 Å² and 80 atoms; the film is strained by +0.7% and −3.6% in the plane and +0.7% along its normal", "values": {"valence_offset_eV": -1.63, "conduction_offset_eV": 3.17, "work_of_separation_J_per_m2": 0.2, "shortest_distance_across_A": 2.81, "interface_dipole_eV": -1.13, "alignment": "straddling (type I), with the lower conduction edge in InS and the higher valence edge in InS"}, "standard_errors": {}, "definitions": {"valence_offset_eV": "The film's valence edge less the substrate's.", "conduction_offset_eV": "The film's conduction edge less the substrate's.", "work_of_separation_J_per_m2": "The energy to part the interface into two relaxed slabs, with the film still strained.", "shortest_distance_across_A": "The shortest distance between an atom of the substrate and one of the film.", "interface_dipole_eV": "How far joining raises the film's levels against the substrate's, from where a common vacuum level puts them."}, "search": ["the learned potential PET-MAD, with D3's dispersion, relaxed 32 placings, and has a work of separation of 0.24 J/m² for this one", "InS ends, before relaxing and in one cell of its face, in S, In at 1.6 Å, S at 2.2 Å, In at 2.7 Å (the cut goes through a plane of S₂, and leaves it partly filled, with S)", "NaCl ends, before relaxing and in one cell of its face, in NaCl, NaCl at 2.0 Å"], "other_endings": [], "bonding": "shortest distance across 2.81 Å (Cl–In, the film's atom first); contacts within 1.17 times their covalent radii and 0.7 Å of both atoms' shortest: Cl–In 2.4 per nm² at 2.81 Å, Na–S 4.7 per nm² at 2.93 Å, Na–In 2.4 per nm² at 3.30 Å", "structure": {"cell_A": [[3.954, 0.0, 0.0], [0.0, 10.7, 0.0], [0.0, 0.0, 57.6]], "symbols": "S In S In In S S In In S S In In S S In In S S In In S S In In S S In In S S In In S S In In S In S Na Cl Na Cl Na Cl Na Cl Na Cl Na Cl Na Cl Na Cl Na Cl Na Cl Na Cl Na Cl Na Cl Na Cl Na Cl Na Cl Na Cl Na Cl Na Cl Na Cl", "substrate_atoms": 40, "positions_from_the_learned_potential_A": [[0.0, 6.6, 6.73], [1.98, 6.92, 8.06], [1.98, 9.19, 9.21], [1.97, 4.71, 9.93], [0.0, 9.35, 10.77], [3.95, 3.4, 10.93], [0.01, 6.92, 11.59], [3.95, 1.15, 12.07], [1.98, 6.64, 13.2], [1.98, 1.64, 13.63], [1.98, 9.06, 13.8], [1.98, 4.07, 14.28], [0.0, 9.42, 15.4], [0.0, 3.71, 15.87], [0.0, 6.99, 16.04], [0.0, 1.28, 16.52], [1.98, 6.62, 17.64], [1.98, 1.64, 18.12], [1.98, 9.06, 18.29], [1.98, 4.07, 18.76], [0.0, 9.42, 19.89], [0.0, 3.71, 20.36], [0.0, 6.99, 20.53], [0.0, 1.28, 21.01], [1.98, 6.62, 22.13], [1.98, 1.64, 22.61], [1.98, 9.06, 22.78], [1.98, 4.07, 23.25], [0.0, 9.42, 24.37], [0.0, 3.74, 24.83], [0.0, 7.06, 25.23], [0.0, 1.3, 25.47], [1.98, 6.53, 26.76], [1.98, 1.53, 27.05], [1.97, 8.13, 28.6], [1.98, 3.95, 27.8], [3.94, 9.84, 28.69], [3.95, 3.83, 29.45], [0.01, 1.61, 30.54], [1.99, 0.28, 31.16], [1.97, 2.68, 50.65], [1.98, 5.36, 50.87], [0.0, 5.36, 48.94], [3.95, 2.68, 48.82], [1.97, 2.68, 46.84], [1.97, 5.36, 46.9], [3.95, 5.36, 44.9], [3.95, 2.68, 44.9], [1.97, 2.68, 42.93], [1.97, 5.36, 42.93], [3.95, 5.36, 40.95], [3.95, 2.68, 40.95], [1.97, 2.68, 38.97], [1.97, 5.36, 38.97], [3.95, 5.37, 37.01], [3.95, 2.69, 36.97], [1.98, 2.67, 35.02], [1.97, 5.32, 34.97], [3.94, 5.44, 33.09], [0.0, 2.75, 32.99], [1.97, 8.03, 50.65], [1.98, 0.01, 50.87], [0.0, 0.01, 48.94], [3.95, 8.03, 48.82], [1.97, 8.03, 46.84], [1.97, 0.01, 46.9], [3.95, 0.01, 44.9], [3.95, 8.03, 44.9], [1.97, 8.03, 42.93], [1.97, 0.01, 42.93], [3.95, 0.01, 40.95], [3.95, 8.03, 40.95], [1.97, 8.03, 38.97], [1.97, 0.01, 38.97], [3.95, 10.7, 37.08], [3.95, 8.02, 36.97], [1.98, 8.02, 34.92], [1.97, 0.02, 35.14], [3.95, 10.59, 33.32], [0.0, 8.01, 33.02]], "relaxed_positions_A": [[0.0, 6.6, 6.73], [1.98, 6.92, 8.06], [1.98, 9.19, 9.21], [1.97, 4.71, 9.93], [0.0, 9.35, 10.77], [3.95, 3.4, 10.93], [0.01, 6.92, 11.59], [3.95, 1.15, 12.07], [1.98, 6.64, 13.2], [1.98, 1.64, 13.63], [1.98, 9.06, 13.8], [1.98, 4.07, 14.28], [0.0, 9.42, 15.4], [0.0, 3.71, 15.87], [0.0, 6.99, 16.04], [0.0, 1.28, 16.52], [1.98, 6.62, 17.64], [1.98, 1.64, 18.12], [1.98, 9.06, 18.29], [1.98, 4.07, 18.76], [0.0, 9.42, 19.89], [0.0, 3.71, 20.36], [0.0, 6.99, 20.53], [0.0, 1.28, 21.01], [1.98, 6.62, 22.13], [1.98, 1.64, 22.61], [1.98, 9.06, 22.78], [1.98, 4.07, 23.25], [0.0, 9.42, 24.37], [-0.0, 3.72, 24.81], [-0.0, 7.06, 25.22], [-0.0, 1.29, 25.5], [1.98, 6.54, 26.77], [1.98, 1.56, 27.06], [1.97, 8.13, 28.62], [1.98, 3.97, 27.85], [3.95, 9.83, 28.69], [3.95, 3.8, 29.49], [0.0, 1.54, 30.47], [1.98, 0.28, 31.22], [1.97, 2.68, 50.71], [1.98, 5.35, 50.93], [0.0, 5.35, 49.0], [3.95, 2.68, 48.88], [1.97, 2.68, 46.9], [1.98, 5.35, 46.95], [3.95, 5.35, 44.96], [3.95, 2.68, 44.96], [1.97, 2.68, 42.98], [1.97, 5.35, 42.98], [3.95, 5.35, 41.01], [3.95, 2.68, 41.01], [1.97, 2.68, 39.03], [1.97, 5.35, 39.03], [3.95, 5.36, 37.04], [3.95, 2.69, 37.02], [1.98, 2.68, 35.02], [1.97, 5.33, 35.02], [3.95, 5.43, 33.1], [-0.0, 2.76, 33.01], [1.97, 8.03, 50.71], [1.98, 0.0, 50.93], [0.0, 0.0, 49.0], [3.95, 8.03, 48.88], [1.97, 8.03, 46.9], [1.98, 0.0, 46.95], [3.95, 0.0, 44.96], [3.95, 8.03, 44.96], [1.97, 8.03, 42.98], [1.97, 0.0, 42.98], [3.95, 0.0, 41.01], [3.95, 8.03, 41.01], [1.97, 8.03, 39.03], [1.97, 0.0, 39.03], [3.95, 10.7, 37.11], [3.95, 8.02, 37.04], [1.98, 8.02, 34.97], [1.97, 0.02, 35.19], [3.95, 10.62, 33.35], [-0.0, 8.02, 33.07]], "largest_force_eV_per_A": 0.02}, "notes_on_the_results": {"warnings": ["InS's bare levels, and so the dipole, are those of its partly filled plane, and may be far from a real surface's. So may the line-up, where the crystals hardly bond.", "The joined cell has rearranged, moving an atom of S in InS by 1.6 Å, and another search could end elsewhere."]}, "run_times": ["structure search with the learned potential PET-MAD and D3 (80 atoms): 135 s on 16 vCPUs (AMD EPYC).", "r²SCAN+rVV10 potentials and edges of a bulk crystal in our DFT code, 2 runs (2 to 8 atoms): 4 to 10 s each on 16 vCPUs (AMD EPYC, Intel Xeon).", "HSE06 band edges of a bulk crystal in our DFT code, 2 runs (2 to 8 atoms): 5 to 8 s each on 16 vCPUs (AMD EPYC, Intel Xeon).", "r²SCAN+rVV10 relaxation of a slab in our DFT code, 3 runs (40 to 80 atoms): 29 to 166 s each on 16 vCPUs (AMD EPYC).", "r²SCAN+rVV10 single point of a slab in our DFT code, 3 runs (40 to 80 atoms): 15 to 121 s each on 16 vCPUs (AMD EPYC)."]}